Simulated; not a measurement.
{"formula": "CaPt2AlSn", "space_group": "P4/nmm", "property": "orbital make-up of the electronic states", "method": {"name": "r²SCAN, with Löwdin's projections of the states", "program": "our DFT code", "known_error": "In our tests on 61 crystals, our DFT code and VASP agreed within 0.05 eV on a centre and 1 point on a share nine times in ten, but another choice of orbitals often changes a share by 10 to 60% of itself, and typically moves a centre by 0.1 eV, or by 0.3 for an early metal's d and 0.7 for a metal's p."}, "notes": ["Our DFT code projects the states on free atoms' orbitals, made orthogonal by Löwdin's method, and our own script averages over energy, so counts and shares are approximate.", "A shell's centre is the mean energy of the middle 80% of its filled states, over all its element's atoms, and its marks are the means around their 10% and 90% points. Its count includes its share of the bonds, so a formally empty shell has one too.", "Energies are from the Fermi level, and states are counted down to −12 eV, or −17 for Al 3p, Sn 5s and Sn 5p. A shell may have gaps between its marks, so its centre is a mean and needn't be a level. Weight in a distant band can pull a mark far out, and the centre too.", "Densities of states are of both spins, and are converged to about 5%, except beside narrow peaks and in dips. Those at the Fermi level are averaged over about 0.1 eV, so beside a steep edge they take in its tail.", "The rest of the states lies in shells that aren't named, such as most elements' outer s, or in no orbital, as between the atoms. Most metals' empty p shells aren't projected on, so their neighbours' counts and shares take in part of that weight.", "The empty d shell of Ca is projected on for the shares, and not for the counts.", "The d shell of Ca is wide enough to take in part of the neighbours' states, so its weight at the Fermi level can be too high.", "These states are calculated without spin–orbit coupling, which would split Pt 5d and Sn 5p."], "structure": {"origin_choice": 2, "cell": {"a": 4.233, "c": 11.31}, "sites": [["Ca", "2c", 0.25, 0.25, 0.2642], ["Pt", "2a", 0.75, 0.25, 0], ["Pt", "2c", 0.25, 0.25, 0.6225], ["Al", "2b", 0.75, 0.25, 0.5], ["Sn", "2c", 0.25, 0.25, 0.8575]], "relaxed_in": "r²SCAN", "starting_structure": "a guess, made by putting other elements into a known structure and scaling its cell"}, "values": {"filled_shells": {"Pt 5d": {"electrons_per_atom": 9.1, "centre_eV": -3.8, "lower_mark_eV": -5.4, "upper_mark_eV": -2.2}, "Al 3p": {"electrons_per_atom": 2.3, "centre_eV": -3.55, "lower_mark_eV": -7.2, "upper_mark_eV": -0.4}, "Sn 5s": {"electrons_per_atom": 1.5, "centre_eV": -8.1, "lower_mark_eV": -9.9, "upper_mark_eV": -2.1}, "Sn 5p": {"electrons_per_atom": 3.0, "centre_eV": -3.61, "lower_mark_eV": -5.9, "upper_mark_eV": -0.6}}, "states_at_the_fermi_level_per_eV_per_atom": 0.53, "mean_states_per_eV_per_atom_in_ranges_from_the_fermi_level": {"−1.5 to 0 eV": 0.39, "−0.3 to 0 eV": 0.46, "0 to 0.3 eV": 0.56, "0 to 1.5 eV": 0.43}, "shares_at_the_fermi_level_percent": {"Pt 5d": 32, "Sn 5p": 21, "Al 3p": 19, "Ca 3d": 15, "Sn 5s": 2, "the rest": 12}, "states_at_the_fermi_level_per_eV_per_atom_of_its_element": {"Ca 3d": 0.4, "Pt 5d": 0.43, "Al 3p": 0.5, "Sn 5s": 0.043, "Sn 5p": 0.55}}, "ground_state": {"method": "r²SCAN", "program": "our DFT code", "energy_above_hull_meV_per_atom": 118, "magnetic_order": "none"}, "notes_on_the_results": {"notes": ["Within 1.5 eV of the Fermi level the density of states, per eV and atom and averaged over about 0.1 eV, is highest (0.56) at +0.05 eV. It stays above half of that from −1.88 to +1.33 eV, which reaches beyond those 1.5 eV. Within 1.5 eV of the Fermi level it is lowest (0.26) at +1.45 eV."]}, "run_times": {"this_property": ["Our DFT code, r²SCAN single point with density of states, 2 runs (10 atoms, 324 k-points, 1,536-point k-mesh for the density of states): 20 to 21 s each on 16 vCPUs (AMD EPYC).", "Of these, the runs added for the analysis of the shells (methods run: r²SCAN) used 5.3 vCPU-minutes.", "Of these, the runs added for the analysis of the Fermi level (methods run: r²SCAN) used 5.6 vCPU-minutes.", "A calculation may also rest on runs that weren't added for it."]}}